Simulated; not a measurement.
{"film": "amorphous In–Ga oxide (In:Ga = 3:1)", "defect": "an added N₂ molecule", "series": "N₂ molecules in amorphous In–Ga oxide (In:Ga = 3:1), from site to site", "method": "Plane-wave PAW DFT in our DFT code, at the one k-point (¼, ¼, ¼) and at the film's own fixed lattice. r²SCAN found the structures, with the middle of a smooth cutoff at 330 eV in the searches and then at 540 eV. HSE06, DD-PBE0 and HISS are single points at those structures, at 510 eV. DD-PBE0 has 1/ε∞ = 0.255 of exact exchange, by the film's calculated ε∞, and HISS is a double range-separated hybrid. An even number of electrons was relaxed without spin, and then tested for a lower magnetic state in r²SCAN, but not in the hybrids. \"HSE06, relaxed\" is no single point, but has each structure converged again in HSE06. At each charge DFT relaxed starting structures about the site. Where a first round of those gave a form of the wanted sort, with an even number of electrons, a learned potential proposed more. The lowest form of that sort was taken, which needn't be the lowest in the cell. Where hops were searched, it then settled, step by step, into any lower minimum that it reaches with its charge kept, either over less than 0.2 eV or, if that minimum is no hop away, by a way no higher than its lowest hop. The film wasn't annealed about it. Only whole, neutral N₂ was searched. The first starts lay within about 3.5 Å of the chosen O, and were followed wherever they relaxed to. No dispersion correction was added, which would lower a molecule's energy in the film. Its turning and rattling are treated as harmonic vibrations, which is crude in a wide void. A formation energy counts from the free molecule at rest. The edges are from a 2×2×2 mesh through Γ. Electrons that spread over more than a quarter of the atoms are the band's, and give no value. Atoms' charges and spins, lengths and harmonic wavenumbers are r²SCAN's, the last with all but the defect's own atoms held. A free energy adds the ideal gases, those atoms' modes and an O₂'s spin states, less the chosen O's three modes for each O of the film that those atoms include or replace, and no other change in the film's vibrations or edges. To see whether the glass itself had relaxed, each of r²SCAN's forms was undone and relaxed, which can miss a gain. A form one hop away wasn't, and may include one. It's the end of a hop that was recorded, and others may end lower. In, Ga and Zn count as bonded to O, F or N within 2.65, 2.35 and 2.5 Å, and to Cl within 0.35 more. Two anions are bonded within 2.1 Å, or 2.3 with Cl. A metal's count of O leaves out an added O₂. Its bond to O is broken or made if it passes that length by 0.15 Å on both sides. Coordinates are in Å from the middle of the defect's anions, or from the O that has most of a lone hole, as are a form's distances to the chosen site and to other forms. The film's change leaves out any atom that is added or taken out, with its bonds.", "film's_making": "The film is modelled by 8 cubic, periodic and stoichiometric cells of 180 atoms, with no surface and no hydrogen of their own. A learned potential cooled each from a melt, at 10 K/ps from 1,900 to 700 K, at no pressure. r²SCAN relaxed the cells to zero pressure, though a cube keeps a shear stress of about 1 GPa, and aged them: it put a vacancy (neutral, and +2) or a proton at each O, or a hydride beside each metal atom, relaxed, undid that and relaxed again, and kept any form that was over 0.04 eV lower with no O–O or metal–metal bond. A wider search can still find lower ones. A sputtered or ALD film isn't made so, and its structure may differ.", "known_errors": "At 30 sites of ten such defects in three compositions, r²SCAN's search was repeated with up to twice the starts and other random shakes. Of their 55 forms, 51 kept their energy within 0.05 eV. The other four differed by 0.3 to 0.5 eV (20 to 35% of r²SCAN's mean gap), two each way, so a search can miss a lower form. In cells four times as large, relaxed again in r²SCAN at the lower cutoff and with no new search, 55 formation energies moved by 0.13 eV, and 39 levels by 0.12 (root mean squares; both about 9% of that gap). Those of charged added O, of two holes and of two trapped electrons moved by up to 0.5. At the same structures, 16 r²SCAN levels differed in VASP by 0.04 eV, and 47 formation energies by 0.08 (root mean squares; 3 and 6% of that gap).", "lab_check": "No energy or level of this defect in an amorphous film was compared with a measurement, so those and their trends with composition are unchecked.", "cell": {"atoms": "In54 Ga18 O108", "side_Å": 13.21, "film's_density_g/cm³": 6.51}, "site": "cell 5, site 119, an O that was chosen beside its cell's widest void", "cell's_gap_eV": {"r²SCAN": 1.24, "HSE06": 2.21, "DD-PBE0": 2.95, "HISS": 3.14, "HSE06, relaxed": 2.24}, "charges": [{"charge": "0", "starting_structures": "27", "it_is": "an N₂ molecule", "bonds": ["N–N at 1.097 Å"], "its_anions": [{"atom": "N", "its_metals_(and_how_many_O_each_has)": "none", "Bader_charge_e": 0.03}, {"atom": "N", "its_metals_(and_how_many_O_each_has)": "In at 2.51 Å (5 O)", "Bader_charge_e": -0.15}], "from_the_chosen_site_Å": 4.64, "film's_change": {"furthest_move": "O by 0.34 Å"}, "atoms_within_3.5_Å_xyz": "N -0.54 -0.07 0.02; N 0.54 0.07 -0.02; O -0.31 -2.33 1.01; O 0.91 2.61 -0.29; O 0.89 -2.21 -1.52; O -1.87 1.47 1.53; In 2.24 -0.50 -1.78; O -1.49 1.76 -1.89; O 0.67 0.69 -2.84; O 1.58 1.44 2.19; In -1.39 -0.12 -2.79; In -0.13 2.73 1.71; Ga 0.30 2.48 -2.05; Ga 1.67 -0.27 2.80; In -1.22 -3.01 -0.72; O -2.31 -1.61 -1.82; O 2.43 -1.58 1.75; O -0.04 -0.67 3.35", "its_own_atoms'_wavenumbers_cm⁻¹": [2351, 317, 270, 232, 210, 137], "formation_energy_eV": {"r²SCAN": 1.02, "HSE06": 1.42, "DD-PBE0": 1.39, "HISS": 1.28, "HSE06, relaxed": 1.42}, "to_add_for_a_free_energy_eV": {"against": "1 bar of N₂", "100 °C": 0.63}}], "note_on_the_runs": "A run of rough relaxations has up to four, with the time of all and the steps of the longest.", "run_times": ["rough r²SCAN relaxations of a search, in our DFT code, 8 runs (180 to 182 atoms): 295 to 1,650 s each on 4 vCPUs (AMD EPYC, Intel Xeon).", "relaxations with a learned potential, and not DFT (182 atoms): 9 s on one shared H100.", "r²SCAN relaxation and single point, in our DFT code (182 atoms): 364 s on 8 vCPUs (AMD EPYC).", "single points in HSE06, DD-PBE0, HISS, with the search for lower states, in our DFT code (182 atoms): 65 s on one H100.", "HSE06 relaxation and single point, in our DFT code (182 atoms): 27 s on one H100.", "r²SCAN force constants by finite differences, in our DFT code, 2 runs (180 to 182 atoms): 245 to 509 s each on 8 vCPUs (AMD EPYC).", "the molecule N₂ in each method, with its modes, in our DFT code (2 atoms): 208 s on 8 vCPUs (AMD EPYC 9755).", "rough r²SCAN relaxations of a search, in our DFT code (180 atoms): 80 s on 8 vCPUs (AMD EPYC).", "r²SCAN relaxation and single point, in our DFT code (180 atoms): 12 s on one H200.", "single points in HSE06, DD-PBE0, HISS, with the search for lower states, in our DFT code (180 atoms): 44 s on one H200.", "HSE06 relaxation and single point, in our DFT code (180 atoms): 26 s on one H200.", "single points in r²SCAN, HSE06, DD-PBE0, HISS, with the search for lower states, in our DFT code (180 atoms): 145 s on one H200.", "single points in HSE06, with the search for lower states, in our DFT code (180 atoms): 40 s on one H200."]}